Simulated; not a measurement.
{"formula": "Fr2KRhF6", "space_group": "Fm-3m", "property": "Bader charges", "method": {"name": "r²SCAN, with Bader's analysis of the density", "program": "our DFT code", "known_error": "In our tests on over 100 crystals, our DFT code's and VASP's mean charges of an element differed by 0.01 e in the median, and by about 0.3 e at most, in perchlorates, where our DFT code's match a calculation with all the electrons."}, "notes": ["A Bader charge is not an oxidation state: in a salt it's usually smaller, and in an alloy it also counts how the atoms share the space.", "Our own script averages the atoms' charges, and gives any maximum of the density on a bond between two like atoms of a non-metal or metalloid to those atoms.", "The values leave out spin–orbit coupling.", "The remaining notes are on the crystal's structure and ground state.", "Nearly all the compounds of Fr from which the hull is built are copies of like elements' compounds, so a missing competing phase is likelier than usual.", "In our tests on compounds of Rh, Ir, Pd, Pt or Au with oxygen or a halogen, the gap in r²SCAN was typically 30 to 50% narrower than HSE06's, which may itself be too wide.", "With spin–orbit coupling a gap in r²SCAN is usually too narrow, so it needn't be nearer the real one than the gap without."], "structure": {"cell": {"a": 9.156}, "sites": [["Fr", "8c", 0.25, 0.25, 0.25], ["K", "4a", 0, 0, 0], ["Rh", "4b", 0.5, 0.5, 0.5], ["F", "24e", 0.2822, 0, 0]], "relaxed_in": "r²SCAN", "starting_structure": "a guess, made by putting other elements into another crystal's structure, with its cell estimated from like compounds, by learned potentials and a fit to DFT's volumes"}, "values": {"mean_charges_e": {"Fr": 0.94, "K": 0.89, "Rh": 1.65, "F": -0.74}, "mean_basin_volumes_Å3": {"Fr": 36.9, "K": 18.0, "Rh": 11.7, "F": 14.7}}, "ground_state": {"method": "r²SCAN", "program": "our DFT code", "energy_above_hull_meV_per_atom": 0, "magnetic_order": "none"}, "run_times": {"this_property": ["Our DFT code, r²SCAN single point with Bader charges (10 atoms, 6×6×6 k-mesh): 14 s on 4 vCPUs (Intel Xeon)."]}}